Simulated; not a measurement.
{"film": "amorphous InGaZnO₄ (cooled at 3 K/ps)", "defect": "an added N₂ molecule", "series": "N₂ molecules in amorphous InGaZnO₄ (cooled at 3 K/ps), from site to site", "method": "Plane-wave PAW DFT in our DFT code, at the one k-point (¼, ¼, ¼) and at the film's own fixed lattice. r²SCAN found the structures, with the middle of a smooth cutoff at 330 eV in the searches and then at 540 eV. HSE06, DD-PBE0 and HISS are single points at those structures, at 510 eV. DD-PBE0 has 1/ε∞ = 0.275 of exact exchange, by the film's calculated ε∞, and HISS is a double range-separated hybrid. An even number of electrons was relaxed without spin, and then tested for a lower magnetic state in r²SCAN, but not in the hybrids. \"HSE06, relaxed\" is no single point, but has each structure converged again in HSE06. At each charge DFT relaxed starting structures about the site. Where a first round of those gave a form of the wanted sort, with an even number of electrons, a learned potential proposed more. The lowest form of that sort was taken, which needn't be the lowest in the cell. Where hops were searched, it then settled, step by step, into any lower minimum that it reaches with its charge kept, either over less than 0.2 eV or, if that minimum is no hop away, by a way no higher than its lowest hop. The film wasn't annealed about it. Only whole, neutral N₂ was searched. The first starts lay within about 3.5 Å of the chosen O, and were followed wherever they relaxed to. No dispersion correction was added, which would lower a molecule's energy in the film. Its turning and rattling are treated as harmonic vibrations, which is crude in a wide void. A formation energy counts from the free molecule at rest. The edges are from a 2×2×2 mesh through Γ. Electrons that spread over more than a quarter of the atoms are the band's, and give no value. Atoms' charges and spins, lengths and harmonic wavenumbers are r²SCAN's, the last with all but the defect's own atoms held. A free energy adds the ideal gases, those atoms' modes and an O₂'s spin states, less the chosen O's three modes for each O of the film that those atoms include or replace, and no other change in the film's vibrations or edges. To see whether the glass itself had relaxed, each of r²SCAN's forms was undone and relaxed, which can miss a gain. A form one hop away wasn't, and may include one. It's the end of a hop that was recorded, and others may end lower. In, Ga and Zn count as bonded to O, F or N within 2.65, 2.35 and 2.5 Å, and to Cl within 0.35 more. Two anions are bonded within 2.1 Å, or 2.3 with Cl. A metal's count of O leaves out an added O₂. Its bond to O is broken or made if it passes that length by 0.15 Å on both sides. Coordinates are in Å from the middle of the defect's anions, or from the O that has most of a lone hole, as are a form's distances to the chosen site and to other forms. The film's change leaves out any atom that is added or taken out, with its bonds.", "film's_making": "The film is modelled by 8 cubic, periodic and stoichiometric cells of 168 atoms, with no surface and no hydrogen of their own. A learned potential cooled each from a melt, at 3 K/ps from 1,900 to 700 K, at no pressure. r²SCAN relaxed the cells to zero pressure, though a cube keeps a shear stress of about 1 GPa, and aged them: it put a vacancy (neutral, and +2) or a proton at each O, or a hydride beside each metal atom, relaxed, undid that and relaxed again, and kept any form that was over 0.04 eV lower with no O–O or metal–metal bond. A wider search can still find lower ones. A sputtered or ALD film isn't made so, and its structure may differ.", "known_errors": "At 30 sites of ten such defects in three compositions, r²SCAN's search was repeated with up to twice the starts and other random shakes. Of their 55 forms, 51 kept their energy within 0.05 eV. The other four differed by 0.3 to 0.5 eV (20 to 35% of r²SCAN's mean gap), two each way, so a search can miss a lower form. In cells four times as large, relaxed again in r²SCAN at the lower cutoff and with no new search, 55 formation energies moved by 0.13 eV, and 39 levels by 0.12 (root mean squares; both about 9% of that gap). Those of charged added O, of two holes and of two trapped electrons moved by up to 0.5. At the same structures, 16 r²SCAN levels differed in VASP by 0.04 eV, and 47 formation energies by 0.08 (root mean squares; 3 and 6% of that gap).", "lab_check": "No energy or level of this defect in an amorphous film was compared with a measurement, so those and their trends with composition are unchecked.", "cell": {"atoms": "In24 Ga24 Zn24 O96", "side_Å": 12.76, "film's_density_g/cm³": 5.88}, "site": "cell 4, site 124, an O that was chosen beside its cell's widest void", "cell's_gap_eV": {"r²SCAN": 1.55, "HSE06": 2.65, "DD-PBE0": 3.59, "HISS": 3.59, "HSE06, relaxed": 2.69}, "charges": [{"charge": "0", "starting_structures": "27", "it_is": "an N₂ molecule", "bonds": ["N–N at 1.096 Å"], "its_anions": [{"atom": "N", "its_metals_(and_how_many_O_each_has)": "none", "Bader_charge_e": -0.02}, {"atom": "N", "its_metals_(and_how_many_O_each_has)": "none", "Bader_charge_e": -0.07}], "from_the_chosen_site_Å": 2.58, "film's_change": {"furthest_move": "Zn by 0.68 Å", "move_over_0.5_Å": "1 Zn", "bonds_made": "2 Zn–O"}, "atoms_within_3.5_Å_xyz": "N -0.44 0.32 -0.09; N 0.44 -0.32 0.09; O 2.24 1.48 -0.51; O 0.66 -0.31 -2.66; O -2.00 -1.10 -1.56; O 0.31 -1.16 2.57; O -1.25 1.92 1.78; Zn -0.13 0.70 2.83; Zn -0.98 0.59 -2.87; Ga -2.60 -1.68 0.05; Ga 1.95 0.90 -2.25; Zn 2.00 -1.65 1.76; O -1.33 -2.82 0.76; Zn 1.64 2.75 0.73; Zn 0.54 -2.21 -2.56; O 1.62 -3.07 0.35", "its_own_atoms'_wavenumbers_cm⁻¹": [2370, 279, 249, 165, 158, 93], "formation_energy_eV": {"r²SCAN": 1.01, "HSE06": 1.42, "DD-PBE0": 1.38, "HISS": 1.32, "HSE06, relaxed": 1.41}, "to_add_for_a_free_energy_eV": {"against": "1 bar of N₂", "100 °C": 0.59}}], "note_on_the_runs": "A run of rough relaxations has up to four, with the time of all and the steps of the longest.", "run_times": ["rough r²SCAN relaxations of a search, in our DFT code, 8 runs (168 to 170 atoms): 261 to 896 s each on 4 vCPUs (AMD EPYC, Intel Xeon).", "relaxations with a learned potential, and not DFT (170 atoms): 11 s on one shared H100.", "r²SCAN relaxation and single point, in our DFT code, 2 runs (168 to 170 atoms): 174 to 226 s each on 8 vCPUs (AMD EPYC).", "single points in HSE06, DD-PBE0, HISS, with the search for lower states, in our DFT code (170 atoms): 42 s on one H100.", "HSE06 relaxation and single point, in our DFT code (170 atoms): 37 s on one H100.", "r²SCAN force constants by finite differences, in our DFT code, 2 runs (168 to 170 atoms): 194 to 370 s each on 8 vCPUs (AMD EPYC).", "the molecule N₂ in each method, with its modes, in our DFT code (2 atoms): 189 s on 8 vCPUs (AMD EPYC).", "rough r²SCAN relaxations of a search, in our DFT code (168 atoms): 49 s on 8 vCPUs (AMD EPYC).", "single points in HSE06, DD-PBE0, HISS, with the search for lower states, in our DFT code (168 atoms): 43 s on one H200.", "HSE06 relaxation and single point, in our DFT code (168 atoms): 19 s on one H200.", "single points in r²SCAN, HSE06, DD-PBE0, HISS, with the search for lower states, in our DFT code (168 atoms): 173 s on one H200.", "single points in HSE06, with the search for lower states, in our DFT code (168 atoms): 38 s on one H200."]}